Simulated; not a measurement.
{"material": "Ni2VAl", "structure_type": "Heusler", "space_group": "Fm-3m (225)", "method": "Plane-wave PAW DFT, on a perfect, fully ordered crystal. r²SCAN, PBEsol and RPBE each relaxed it at 0 K within its space group, and searched its primitive cell for a lower electronic or magnetic state. Each keeps its own lattice. The main method is r²SCAN, whose lattice and moments any further method takes, with no such search. Spin–orbit coupling is left out unless it's named. The values are thermal means at 295 K over the interpolated bands' Fermi surface, of both spins. ρλ is the resistivity times the mean free path if every state has the same path, and at equal specularity and reflection a lower one usually means that walls and grain boundaries cost less. Its mean is that of the mean conductivity. The ballistic conductance is per area of the named plane. Sheets are counted in the double-zone scheme where the space group sticks bands together. A separate HSE06 run did search for a lower state, and the doubts give its result. These values have no lab check of their own.", "conventional_cell_by_method": {"r²SCAN": {"a_A": 5.7484}, "PBEsol": {"a_A": 5.7316}, "RPBE": {"a_A": 5.8477}}, "primitive_cell_in_r²SCAN": {"vectors_A": [[0.0, 2.8742, 2.8742], [2.8742, 0.0, 2.8742], [2.8742, 2.8742, 0.0]], "fractional_sites": [["Al", 0.0, 0.0, 0.0], ["V", 0.5, 0.5, 0.5], ["Ni", 0.25, 0.25, 0.25], ["Ni", 0.75, 0.75, 0.75]]}, "doubts": ["Some of these results are doubtful; see the notes after them."], "by_method": {"r²SCAN": {"rho_lambda_1e-16_ohm_m2": 11.1, "ballistic_conductance_1e15_S_m2": {"(001)": 0.643, "(110)": 0.673, "(111)": 0.699, "mean over all planes": 0.675}, "area_of_both_spins_per_A2": 27.5, "mean_speed_1e5_m_s": 2.87, "states_per_eV_and_atom": 0.74}, "PBEsol": {"rho_lambda_1e-16_ohm_m2": 10.2, "ballistic_conductance_1e15_S_m2": {"(001)": 0.707, "(110)": 0.735, "(111)": 0.756, "mean over all planes": 0.736}, "area_of_both_spins_per_A2": 30.0, "mean_speed_1e5_m_s": 2.64, "states_per_eV_and_atom": 0.881}, "RPBE": {"rho_lambda_1e-16_ohm_m2": 11.0, "ballistic_conductance_1e15_S_m2": {"(001)": 0.655, "(110)": 0.682, "(111)": 0.704, "mean over all planes": 0.683}, "area_of_both_spins_per_A2": 27.8, "mean_speed_1e5_m_s": 2.52, "states_per_eV_and_atom": 0.905}, "r²SCAN with spin–orbit coupling": {"rho_lambda_1e-16_ohm_m2": 11.1, "ballistic_conductance_1e15_S_m2": {"(001)": 0.641, "(110)": 0.67, "(111)": 0.697, "mean over all planes": 0.673}, "area_of_both_spins_per_A2": 27.4, "mean_speed_1e5_m_s": 2.86, "states_per_eV_and_atom": 0.739}, "LAK": {"rho_lambda_1e-16_ohm_m2": 11.1, "ballistic_conductance_1e15_S_m2": {"(001)": 0.641, "(110)": 0.67, "(111)": 0.698, "mean over all planes": 0.673}, "area_of_both_spins_per_A2": 27.5, "mean_speed_1e5_m_s": 2.95, "states_per_eV_and_atom": 0.711}, "TASK": {"rho_lambda_1e-16_ohm_m2": 11.2, "ballistic_conductance_1e15_S_m2": {"(001)": 0.636, "(110)": 0.668, "(111)": 0.696, "mean over all planes": 0.67}, "area_of_both_spins_per_A2": 27.3, "mean_speed_1e5_m_s": 3.01, "states_per_eV_and_atom": 0.699}, "HSE06": {"rho_lambda_1e-16_ohm_m2": 11.6, "ballistic_conductance_1e15_S_m2": {"(001)": 0.604, "(110)": 0.643, "(111)": 0.673, "mean over all planes": 0.646}, "area_of_both_spins_per_A2": 26.3, "mean_speed_1e5_m_s": 4.55, "states_per_eV_and_atom": 0.439}}, "mean_rho_lambda": {"range_across_methods_as_percent_of_their_mean": 13.0, "over_copper's_in_the_same_functional": {"r²SCAN": 1.69, "PBEsol": 1.56, "RPBE": 1.59, "r²SCAN with spin–orbit coupling": 1.69, "LAK": 1.69, "TASK": 1.7, "HSE06": 1.76}}, "sheets_in_r²SCAN_at_0_K_with_at_least_1_percent_of_the_area": [{"copies": 3, "form": "closed, around electrons", "percent_of_the_area": 40.0, "mean_speed_1e5_m_s": 3.41}, {"copies": 12, "form": "closed, around holes", "percent_of_the_area": 60.0, "mean_speed_1e5_m_s": 2.55}], "percent_of_the_projected_states_within_0.1_eV_of_the_Fermi_level_in_r²SCAN": {"Al p": 7, "V s": 1, "V d": 47, "Ni s": 2, "Ni p": 1, "Ni d": 42}, "notes_on_the_results": {"doubts": ["In PBEsol the program warned that its phonons hadn't converged with their meshes.", "Its lattice has imaginary harmonic phonons at 295 K in r²SCAN, PBEsol and RPBE, of up to 7.2i meV. Whether the real crystal keeps this structure wasn't calculated.", "In HSE06 the program warned of a possible lower state, with a gap or unpaired spins, though true metals can get that warning too. A search of the primitive cell found one 110 meV an atom lower, with moments of up to 1.59 µB and a lower symmetry than the crystal's. All other HSE06 values here are of the higher state. In HSE06 the lower one's mean ρλ is 13.1e-16 Ω m², or 1.13 times the higher one's. Hybrids tend to overstate metals' magnetism, and no finer mesh was tried, so the real crystal may have no such state."]}, "run_times": ["r²SCAN relaxation of the crystal, with a search for lower electronic states, in the DFT code (4 atoms): 38 s on 32 vCPUs (AMD EPYC).", "PBEsol relaxation of the crystal, with a search for lower electronic states, in the DFT code (4 atoms): 37 s on 32 vCPUs (AMD EPYC).", "RPBE relaxation of the crystal, with a search for lower electronic states, in the DFT code (4 atoms): 39 s on 32 vCPUs (AMD EPYC).", "r²SCAN Fermi surface, in the DFT code (4 atoms): 11 s on 16 vCPUs (AMD EPYC).", "PBEsol Fermi surface, in the DFT code (4 atoms): 9 s on 16 vCPUs (AMD EPYC).", "RPBE Fermi surface, in the DFT code (4 atoms): 11 s on 16 vCPUs (AMD EPYC).", "r²SCAN with spin–orbit coupling Fermi surface, in the DFT code (4 atoms): 22 s on 16 vCPUs (Intel Xeon).", "LAK Fermi surface, in the DFT code (4 atoms): 13 s on 16 vCPUs (AMD EPYC).", "TASK Fermi surface, in the DFT code (4 atoms): 12 s on 16 vCPUs (AMD EPYC).", "HSE06 Fermi surface, in the DFT code (4 atoms): 86 s on 16 vCPUs (Intel Xeon).", "HSE06 Fermi surface after a search for lower electronic states, in the DFT code (4 atoms): 397 s on 16 vCPUs (AMD EPYC)."]}